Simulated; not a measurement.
{"subject": "Segregation of C to the (11-23)[1-100] symmetric tilt boundary of Ru (hcp)", "series": ["Guests at the (11-23)[1-100] symmetric tilt boundary of Ru (hcp), in which the guest changes", "C at the grain boundaries of Ru (hcp), in which the boundary changes", "C at the (11-23)[1-100] symmetric tilt boundary of hcp metals, in which the host changes"], "method": "Plane-wave PAW r²SCAN, at a cutoff of 450 eV, with no spin–orbit coupling, zero-point energy or entropy. The periodic cell has 156 sites and one guest for every 0.83 nm² of the boundary, 9.2 Å from its images. Its size is fixed, and its second boundary, whose atoms are held, is 13.0 Å away. The learned potential PET-MAD proposed forms at the boundary from 136 starts. r²SCAN relaxed 21 of those forms, mostly the likeliest to be lowest. The perfect crystal, in a cell of 96 sites, was searched likewise. The starts had the guest both on sites and in holes, and an atom that it replaces goes to the perfect crystal. A guest beside a vacancy wasn't tried, and a large one may lie lower there. Relaxations ran to 0.015 eV/Å, looser than the program's default, on 4 k-points with a Gaussian smearing of 0.25 eV. Each energy is a single point on 25 k-points, at a smearing of 0.15 eV, with a search for lower electronic states, extrapolated to no smearing. In those the program solves a few k-points and interpolates to the rest, which isn't its default, and the search's trials take a coarser mesh. The other cells' meshes are about as dense. The other methods are such single points on r²SCAN's lowest structures, scaled to their own volume of Ru: PBEsol (390 eV, lengths × 0.9954) and RPBE (390 eV, lengths × 1.0116). Neighbours are an element's atoms up to 1.25 times as far as its nearest. A segregation energy is a form's energy less that of the guest's lowest form in the perfect crystal, so a negative one means that the boundary binds it. Whether the guest would dissolve or precipitate isn't tested.", "known_errors": "In our tests on 14 cases in metals, twice the area moved the lowest segregation energy by 0.04 eV on average (6% of the mean size, and at most 0.20 eV), and the change in the work of separation by 0.05 eV on average (5% of the mean size, and at most 0.39 eV). Harder searches on other potentials found a form over 0.05 eV lower, in the bulk or at the boundary, in none of 40 random cases, and on the faces in 1 of 40.", "lab_check": "This sort missed its lab check, of segregation energies in metals. Differences between guests' enthalpies in one metal were off by 0.43 eV, or 139% of their measured size. The median of three of our higher-energy boundaries stood for a polycrystal. Ours is the lowest site's energy at 0 K, while a measurement is made hot, and averages over many sites.", "clean_boundary": {"method": "r²SCAN", "crystal": "hcp", "disorientation_deg": 87.18, "energy_J_m2": 1.886, "excess_volume_A": 0.29, "work_of_separation_J_m2": 5.13, "roomiest_hole_radius_A": 2.09, "roomiest_hole_radius_in_the_bulk_A": 1.89, "repeat_in_coincidence_cells": 1, "found_by": "A search of 1,621 trials on interatomic potentials, ranked by the learned PET-MAD, varied the grains' slide, the boundary's number of atoms and its repeat, at the crystal's composition. r²SCAN relaxed the lowest candidates, and this is the lowest of those that ended soundly, or the simplest that ties with it."}, "in_the_perfect_crystal": [{"form": "interstitial", "r²SCAN": {"nearest_site_of_the_clean_cell_A": 1.89, "guest_to_neighbours_A": {"Ru": [2.0, 2.0, 2.0, 2.0, 2.0, 2.0]}, "guest_Voronoi_volume_A3": 8.0, "largest_move_of_the_host_A": 0.11, "guest_Bader_charge_e": -0.9}}, {"form": "off its site, with one Ru site left empty 1.6 Å away", "r²SCAN": {"site_without_the_guest": {"neighbours": "12 Ru at a mean 2.67 Å", "Voronoi_volume_A3": 13.5}, "guest_off_that_site_A": 1.59, "guest_to_neighbours_A": {"Ru": [1.97, 1.97, 1.98, 1.98, 2.2]}, "guest_Voronoi_volume_A3": 11.5, "largest_move_of_the_host_A": 0.08, "guest_Bader_charge_e": -0.76, "above_the_lowest_eV": 1.9}}], "at_the_boundary": [{"form": "interstitial, 0.2 Å from the plane", "such_places_per_nm2": 7.26, "r²SCAN": {"nearest_site_of_the_clean_cell_A": 1.86, "guest_to_neighbours_A": {"Ru": [1.99, 2.02, 2.03, 2.12, 2.12]}, "guest_Voronoi_volume_A3": 9.7, "largest_move_of_the_host_A": 0.16, "guest_Bader_charge_e": -0.81, "segregation_energy_eV": -1.21}}, {"form": "interstitial, on the plane", "such_places_per_nm2": 3.63, "r²SCAN": {"nearest_site_of_the_clean_cell_A": 1.83, "guest_to_neighbours_A": {"Ru": [2.02, 2.04, 2.06, 2.08, 2.12]}, "guest_Voronoi_volume_A3": 9.8, "largest_move_of_the_host_A": 0.2, "guest_Bader_charge_e": -0.8, "segregation_energy_eV": -1.16}}, {"form": "interstitial, 0.7 Å from the plane", "such_places_per_nm2": 7.26, "r²SCAN": {"nearest_site_of_the_clean_cell_A": 1.27, "guest_to_neighbours_A": {"Ru": [1.92, 1.92, 2.09, 2.14, 2.19]}, "guest_Voronoi_volume_A3": 9.9, "largest_move_of_the_host_A": 0.69, "guest_Bader_charge_e": -0.78, "segregation_energy_eV": -1.06}}, {"form": "interstitial, 0.5 Å from the plane", "such_places_per_nm2": 7.26, "r²SCAN": {"nearest_site_of_the_clean_cell_A": 1.57, "guest_to_neighbours_A": {"Ru": [2.04, 2.1, 2.1, 2.13, 2.23, 2.24]}, "guest_Voronoi_volume_A3": 10.0, "largest_move_of_the_host_A": 0.69, "guest_Bader_charge_e": -0.82, "segregation_energy_eV": -1.05}}, {"form": "interstitial, on the plane", "such_places_per_nm2": 3.63, "r²SCAN": {"nearest_site_of_the_clean_cell_A": 2.02, "guest_to_neighbours_A": {"Ru": [2.06, 2.06, 2.14, 2.14, 2.25, 2.27, 2.54, 2.57]}, "guest_Voronoi_volume_A3": 9.3, "largest_move_of_the_host_A": 0.2, "guest_Bader_charge_e": -0.85, "segregation_energy_eV": -1.02}}, {"form": "interstitial, 1.0 Å from the plane", "such_places_per_nm2": 7.26, "r²SCAN": {"nearest_site_of_the_clean_cell_A": 1.8, "guest_to_neighbours_A": {"Ru": [1.98, 2.02, 2.03, 2.07, 2.07, 2.25]}, "guest_Voronoi_volume_A3": 9.2, "largest_move_of_the_host_A": 0.21, "guest_Bader_charge_e": -0.85, "segregation_energy_eV": -0.81}}, {"form": "interstitial, 1.7 Å from the plane", "such_places_per_nm2": 7.26, "r²SCAN": {"nearest_site_of_the_clean_cell_A": 1.8, "guest_to_neighbours_A": {"Ru": [1.95, 1.99, 1.99, 2.0, 2.07, 2.12]}, "guest_Voronoi_volume_A3": 8.3, "largest_move_of_the_host_A": 0.19, "guest_Bader_charge_e": -0.9, "segregation_energy_eV": -0.59}}, {"form": "interstitial, 2.2 Å from the plane", "such_places_per_nm2": 7.26, "r²SCAN": {"nearest_site_of_the_clean_cell_A": 1.72, "guest_to_neighbours_A": {"Ru": [1.97, 1.97, 2.0, 2.01, 2.03, 2.12]}, "guest_Voronoi_volume_A3": 8.3, "largest_move_of_the_host_A": 0.32, "guest_Bader_charge_e": -0.9, "segregation_energy_eV": -0.39}}, {"form": "interstitial, 3.6 Å from the plane", "such_places_per_nm2": 7.26, "r²SCAN": {"nearest_site_of_the_clean_cell_A": 1.77, "guest_to_neighbours_A": {"Ru": [1.97, 2.0, 2.0, 2.0, 2.0, 2.13]}, "guest_Voronoi_volume_A3": 8.2, "largest_move_of_the_host_A": 0.21, "guest_Bader_charge_e": -0.88, "segregation_energy_eV": -0.19}}, {"form": "interstitial, 3.3 Å from the plane", "such_places_per_nm2": 7.26, "r²SCAN": {"nearest_site_of_the_clean_cell_A": 1.77, "guest_to_neighbours_A": {"Ru": [1.94, 1.99, 2.0, 2.01, 2.03, 2.03]}, "guest_Voronoi_volume_A3": 8.0, "largest_move_of_the_host_A": 0.2, "guest_Bader_charge_e": -0.89, "segregation_energy_eV": -0.14}}, {"form": "interstitial, 2.8 Å from the plane", "such_places_per_nm2": 7.26, "r²SCAN": {"nearest_site_of_the_clean_cell_A": 1.72, "guest_to_neighbours_A": {"Ru": [1.97, 1.99, 2.0, 2.01, 2.02, 2.03]}, "guest_Voronoi_volume_A3": 8.0, "largest_move_of_the_host_A": 0.27, "guest_Bader_charge_e": -0.9, "segregation_energy_eV": -0.06}}, {"form": "interstitial, 1.4 Å from the plane", "such_places_per_nm2": 7.26, "r²SCAN": {"nearest_site_of_the_clean_cell_A": 1.28, "guest_to_neighbours_A": {"Ru": [1.87, 1.88, 1.98, 2.02]}, "guest_Voronoi_volume_A3": 10.5, "largest_move_of_the_host_A": 0.63, "guest_Bader_charge_e": -0.7, "segregation_energy_eV": 0.01}}, {"form": "interstitial, 4.2 Å from the plane", "such_places_per_nm2": 7.26, "r²SCAN": {"nearest_site_of_the_clean_cell_A": 1.85, "guest_to_neighbours_A": {"Ru": [1.99, 1.99, 2.0, 2.0, 2.01, 2.04]}, "guest_Voronoi_volume_A3": 8.1, "largest_move_of_the_host_A": 0.15, "guest_Bader_charge_e": -0.9, "segregation_energy_eV": 0.01}}, {"form": "in place of Ru, 0.3 Å from the plane", "such_places_per_nm2": 7.26, "r²SCAN": {"site_without_the_guest": {"neighbours": "10 Ru at a mean 2.67 Å", "Voronoi_volume_A3": 14.6}, "guest_off_that_site_A": 0.95, "guest_to_neighbours_A": {"Ru": [1.98, 1.99, 2.04, 2.08]}, "guest_Voronoi_volume_A3": 12.7, "largest_move_of_the_host_A": 0.35, "guest_Bader_charge_e": -0.69, "segregation_energy_eV": 0.23}}, {"form": "off its site, on the plane, with one Ru site left empty 1.9 Å away", "such_places_per_nm2": 7.26, "r²SCAN": {"site_without_the_guest": {"neighbours": "11 Ru at a mean 2.66 Å", "Voronoi_volume_A3": 13.8}, "guest_off_that_site_A": 1.88, "guest_to_neighbours_A": {"Ru": [2.09, 2.12, 2.12, 2.13, 2.15, 2.22]}, "guest_Voronoi_volume_A3": 10.8, "largest_move_of_the_host_A": 0.39, "guest_Bader_charge_e": -0.81, "segregation_energy_eV": 0.37}}, {"form": "in place of Ru, 1.8 Å from the plane", "such_places_per_nm2": 7.26, "r²SCAN": {"site_without_the_guest": {"neighbours": "10 Ru at a mean 2.65 Å", "Voronoi_volume_A3": 14.2}, "guest_off_that_site_A": 0.66, "guest_to_neighbours_A": {"Ru": [1.97, 2.08, 2.11, 2.11, 2.2]}, "guest_Voronoi_volume_A3": 10.5, "largest_move_of_the_host_A": 1.07, "guest_Bader_charge_e": -0.75, "segregation_energy_eV": 0.5}}, {"form": "off its site, 0.3 Å from the plane, with one Ru site left empty 1.8 Å away", "such_places_per_nm2": 7.26, "r²SCAN": {"site_without_the_guest": {"neighbours": "11 Ru at a mean 2.68 Å", "Voronoi_volume_A3": 14.2}, "guest_off_that_site_A": 1.75, "guest_to_neighbours_A": {"Ru": [1.96, 1.97, 2.08, 2.13, 2.43]}, "guest_Voronoi_volume_A3": 11.4, "largest_move_of_the_host_A": 0.41, "guest_Bader_charge_e": -0.76, "segregation_energy_eV": 0.68}}], "lowest_form": {"segregation_energy_eV": {"r²SCAN": -1.21, "PBEsol": -1.27, "RPBE": -1.07}, "agreement": "The methods agree on the sign. In r²SCAN, PBEsol and RPBE the boundary binds the guest. They span 0.20 eV, or 16% of the largest."}, "cohesion": {"method": "The cell is parted at the weakest cut that was found for the clean boundary (others may be as weak) by 13 Å of vacuum, with a dipole correction, and relaxed. The change in the work of separation is the guest's energy on the faces less that in its lowest form at the boundary (Rice and Wang's measure), so a positive one strengthens it and a negative one embrittles it. This is ideal brittle parting, with no plasticity, and it matters only as far as the guest gathers there. r²SCAN relaxed 9 of the potential's forms on the faces.", "lab_check": "This sort passed its lab check, of the sign of a guest's effect on cohesion in metals. Most of those measurements are loose, and the size of the change is unchecked.", "doubts": ["Some of these results are doubtful; see the notes after them."], "with_the_guest_in_its_lowest_form_on_or_just_under_either_face": {"form": "added, 0.2 Å beyond the outermost plane of a face", "r²SCAN": {"guest_to_neighbours_A": {"Ru": [1.94, 1.97, 2.01, 2.18]}, "largest_move_of_the_host_A": 0.1, "guest_Bader_charge_e": -0.76, "change_in_work_function_eV": 0.17, "segregation_energy_eV": -1.87}, "change_in_work_of_separation_eV_per_guest": {"r²SCAN": -0.66, "PBEsol": -0.56, "RPBE": -0.65}, "at_this_coverage": {"r²SCAN": {"J_m2": -0.13, "percent_of_the_clean_work": -2.5}}, "agreement": "The methods agree on the sign. In r²SCAN, PBEsol and RPBE it lowers the work of separation of the boundary. They span 0.10 eV, or 15% of the largest."}, "with_the_guest_left_where_that_cut_finds_it": "the same form", "notes_on_the_results": {"doubts": ["In r²SCAN, on the faces, the cell without the guest is magnetic, which may be an artefact."]}}, "structure": {"about": "The lowest form at the boundary, relaxed in r²SCAN, in Å, from the guest outwards. The boundary is normal to z.", "cell": [[7.025, -5.884, 0.0], [7.025, 5.884, 0.0], [0.0, 0.0, 26.038]], "atoms": "C 0.00 0.00 0.00; Ru -0.91 1.75 -0.27; Ru 0.39 -1.76 -0.90; Ru -0.72 -0.13 1.89; Ru 1.37 0.71 -1.45; Ru 1.68 0.78 1.04; Ru -1.05 -0.11 -2.29; Ru -2.11 -1.73 0.43; Ru 0.10 -2.66 1.49; Ru 2.61 -1.70 0.43; Ru -3.12 0.73 1.00; Ru 0.12 2.37 2.38; Ru 1.67 -1.08 2.89; Ru -3.34 0.76 -1.42; Ru 1.29 -1.08 -3.34; Ru -1.84 -2.65 -1.91; Ru 0.51 3.25 -1.91; Ru -1.85 2.36 -2.78; Ru 0.51 1.39 -3.82; Ru -2.23 3.22 1.46; Ru 3.82 1.71 -0.21; Ru 0.24 4.21 0.39; Ru -2.24 1.39 3.39; Ru 2.83 -2.63 -1.89; Ru 3.64 -0.09 -2.31; Ru -3.02 -1.07 2.89; Ru 2.48 3.26 1.48; Ru 0.11 0.47 4.35; Ru 3.99 -0.13 1.85; Ru -0.69 -2.00 3.88; Ru 1.44 -4.18 -0.26; Ru 2.46 1.39 3.42; Ru 0.50 -3.57 -2.83; Ru 2.83 2.37 -2.78; Ru -4.34 -1.67 -0.82; Ru -2.23 -3.54 2.36; Ru -3.39 -1.07 -3.30; Ru -1.04 -2.01 -4.31; Ru 2.44 -3.53 2.35; Ru -1.83 0.47 -4.76; Ru 4.99 -1.58 -0.79; Ru -0.75 -5.16 1.00; Ru 2.85 0.48 -4.78; Ru 0.11 -4.50 3.38; Ru -0.68 4.80 2.89; Ru -5.38 -0.12 1.84; Ru -0.68 2.94 4.84; Ru 1.65 3.88 3.88; Ru -2.24 -0.47 5.33; Ru 0.52 -0.48 -5.76; Ru -4.18 1.39 -3.82; Ru 2.44 -0.47 5.33; Ru 1.67 -2.94 4.83; Ru 3.99 -2.00 3.88; Ru -1.05 4.81 -3.30; Ru 1.30 3.87 -4.31; Ru 3.64 -2.01 -4.30; Ru -1.05 2.94 -5.26; Ru -5.72 -0.12 -2.27; Ru 1.29 -2.94 -5.28; Ru 6.04 0.76 -1.44; Ru -4.58 0.47 4.34; Ru 1.66 2.01 5.83; Ru -3.01 -2.94 4.84; Ru 0.10 -1.40 6.31; Ru 4.79 0.46 4.34; Ru 5.19 1.39 -3.83; Ru 1.30 2.01 -6.25; Ru -3.03 2.00 5.82; Ru -3.40 -2.94 -5.26; Ru -0.69 1.08 6.80; Ru -0.68 -3.89 5.82; Ru -4.16 -0.47 -5.75; Ru -1.83 -1.40 -6.73; Ru 0.51 -5.42 -4.78; Ru -1.04 1.08 -7.22; Ru -3.38 2.00 -6.24; Ru -1.04 -3.88 -6.25; Ru 2.86 -1.40 -6.74; Ru 0.10 5.41 5.33; Ru 5.20 -0.48 -5.75; Ru -4.58 -1.40 6.31; Ru 4.00 1.08 6.80; Ru 1.67 0.14 7.78; Ru -2.24 -2.33 7.28; Ru 2.44 -2.33 7.29; Ru 4.79 -1.40 6.31; Ru 0.52 -2.33 -7.72; Ru 0.10 3.55 7.29; Ru 0.51 4.48 -6.74; Ru 3.65 1.08 -7.22; Ru 1.30 0.14 -8.21; Ru -3.02 0.14 7.78; Ru -1.82 3.56 -7.71; Ru -5.37 1.07 6.80; Ru -0.69 -0.79 8.73; Ru -3.39 0.14 -8.21; Ru 0.10 -3.27 8.28; Ru -2.24 2.61 8.27; Ru 2.44 2.61 8.28; Ru -4.16 -2.33 -7.71; Ru 0.52 2.61 -8.70; Ru -1.03 -0.79 -9.16; Ru -5.72 1.08 -7.23; Ru 0.11 1.70 9.22; Ru -1.82 -3.27 -8.70; Ru 3.99 -0.79 8.73; Ru 2.86 -3.27 -8.70; Ru 3.65 -0.79 -9.16; Ru -1.83 1.70 -9.64; Ru 1.66 -1.73 9.73; Ru 6.35 0.14 7.78; Ru 5.98 0.14 -8.21; Ru 2.85 1.70 -9.64; Ru -5.38 -0.79 8.73; Ru -3.02 -1.73 9.73; Ru 1.30 -1.73 -10.16; Ru -4.58 1.70 9.21; Ru -2.23 0.73 10.25; Ru 0.51 -4.19 -9.64; Ru 4.79 1.70 9.22; Ru 2.45 0.73 10.25; Ru -0.68 4.15 9.73; Ru 0.51 0.73 -10.68; Ru -5.71 -0.79 -9.16; Ru -3.38 -1.73 -10.16; Ru -1.04 4.15 -10.16; Ru 0.09 -0.15 11.12; Ru -0.69 -2.69 10.78; Ru 1.65 3.19 10.78; Ru 0.11 -5.16 10.25; Ru -4.17 0.73 -10.68; Ru -1.03 -2.69 -11.20; Ru -3.03 3.19 10.78; Ru -1.81 -0.15 -11.55; Ru 1.31 3.19 -11.21; Ru -0.75 2.34 11.60; Ru 5.20 0.73 -10.68; Ru 2.88 -0.15 -11.55; Ru -4.60 -0.15 11.12; Ru 3.65 -2.69 -11.20; Ru 4.77 -0.15 11.12; Ru 1.59 -3.55 11.60; Ru -0.97 2.34 -12.02; Ru -2.07 -1.16 12.23; Ru 3.93 2.34 11.60; Ru 2.61 -1.16 12.23; Ru 1.37 -3.55 -12.02; Ru 0.35 -1.16 -12.65; Ru 3.71 2.34 -12.02; Ru 1.48 1.32 12.81; Ru 0.27 4.73 12.23; Ru -6.49 -0.15 -11.55; Ru -3.20 1.32 12.81; Ru -4.34 -1.16 -12.65; Ru -0.86 -4.56 12.81; Ru 5.03 -1.16 -12.65"}, "run_times": ["relaxations with the learned potential PET-MAD, which propose the guest's sites, 3 runs (96 to 156 atoms): 130 to 742 s each on 16 vCPUs (AMD EPYC).", "r²SCAN relaxation, 31 runs (96 to 157 atoms): 79 to 1,834 s each on 8 vCPUs (AMD EPYC, Intel Xeon).", "r²SCAN single point, with a search for lower electronic states, in the DFT code, 3 runs (96 to 97 atoms): 659 to 758 s each on 8 vCPUs (AMD EPYC).", "PBEsol stresses of the perfect crystal, for its lattice, in the DFT code (2 atoms): 13 s on 16 vCPUs (AMD EPYC).", "PBEsol single point, with a search for lower electronic states, in the DFT code, 2 runs (96 to 97 atoms): 377 to 478 s each on 8 vCPUs (AMD EPYC).", "RPBE stresses of the perfect crystal, for its lattice, in the DFT code (2 atoms): 13 s on 16 vCPUs (AMD EPYC).", "RPBE single point, with a search for lower electronic states, in the DFT code, 2 runs (96 to 97 atoms): 419 to 478 s each on 8 vCPUs (AMD EPYC).", "r²SCAN single point, with a search for lower electronic states, in the DFT code (156 atoms): 1,541 s on 16 vCPUs (Intel Xeon).", "r²SCAN single point, with a search for lower electronic states, in the DFT code, 20 runs (156 to 157 atoms): 46 to 267 s each on one H200.", "PBEsol single point, with a search for lower electronic states, in the DFT code, 4 runs (156 to 157 atoms): 26 to 42 s each on one H200.", "RPBE single point, with a search for lower electronic states, in the DFT code, 4 runs (156 to 157 atoms): 26 to 45 s each on one H200.", "r²SCAN relaxation, 12 runs (156 to 157 atoms): 40 to 90 s each on one H200."]}